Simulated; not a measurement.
{"material": "Fm-3m ErAs(100) on P-4m2 AlInP₂(001) [zincblende (100)]", "family": "metals on semiconductors and insulators", "design": {"substrate": "AlInP2", "film": "ErAs", "fit": 1}, "method": "One abrupt interface between two stoichiometric slabs in vacuum, at 0 K, with the film strained to the substrate. Indices are on the axes of each space group's standard setting. Each crystal was relaxed beforehand in r²SCAN+rVV10 in VASP. The learned potential PET-MAD ranked its faces and endings, and with D3 chose the arrangement, and but for magnetic metals and some other magnets set the film's thinning and inner displacements and each slab's far face, which DFT holds as they are. r²SCAN+rVV10 in our DFT code (PAW, 480 eV, dipole correction) relaxed up to 6 Å on each side of the interface, and the same atoms of each slab alone, for up to three pairs of endings. The values are those of the pair with the highest work of separation less the cost of its two cuts, which is the potential's less what the bare slabs gain in DFT. Band edges are those of the unstrained bulk crystals in HSE06, plus any spin–orbit shift from r²SCAN in VASP, lined up by the atoms' potentials in each slab's middle, and followed to the interface along any field there.", "check_against_measurements": {"summary": "The barriers were compared with published measurements on 249 pairs, whatever face was measured and with a pair's two barriers related by its measured gap, and were 0.45 eV off for electrons and 0.53 for holes (root mean square), with the largest misses on wide gaps. Their differences between two substrates under one metal beat predicting none, though for electrons only narrowly without the gaps of over 5 eV, but those between two metals on one substrate didn't: they were 0.44 eV off against 0.38, though 70% of those measured at 0.2 eV or more had the right sign. The works were compared with those of 62 pairs, mostly from liquid drops on ceramics or glass and then raised by 28% (the median by which the solid metals' calculated surface energies exceed their liquids' measured surface tensions), and were 0.76 J/m² too high on average, most of all on nitrides, SiC and diamond, and their differences were worse than predicting none (1.04 against 0.54 J/m²). The dipole is unchecked. Where two metals' barriers were calculated to differ by 0.65 eV or more, the measured difference was typically a third of that, so a ranking of metals is the calculation's, and may not hold in real contacts. The 25 electron barriers that were calculated at 0.6 eV or less, with 1.5 eV or more for holes, were 0.5 eV too low on average. About a fifth of the library was added after this comparison: most of its magnets, ordered alloys and semimetals, every crystal of over 24 atoms, and those with Pr, Nd or a noble gas. Eleven electron barriers with those metals, seven of them Cr's, were then 0.77 eV off, or 0.43 without Cr on BN, which was 2.2 eV too low. Three more were stopped unfinished.", "properties": {"electron barrier": {"bar": "missed, with an error in a change of substrate of 0.63 eV, against a bar of 0.40 and 1.31 for predicting no change", "least_change_taken_as_resolved": "0.65 eV"}, "hole barrier": {"bar": "missed, with an error in a change of substrate of 0.80 eV, against a bar of 0.40 and 1.71 for predicting no change", "least_change_taken_as_resolved": "0.8 eV"}}, "failed": {"a barrier's change between two metals on one substrate": "an error of 0.44 eV, against a bar of 0.40 and 0.38 for predicting no change", "work of separation": "an error in a change of 1.04 J/m², against a bar of 0.45 and 0.54 for predicting no change"}}, "warnings": ["Under this face, AlInP₂'s ordered cell has planes with unlike shares of In and Al, where a random alloy's are alike. So its bare levels and the values belong to this ordering and ending, and needn't be the alloy's.", "The 4f electrons of Er are held in the core, as for a trivalent atom, by pslibrary's PAW files with an added f projector that was set by agreement with VASP.", "AlInP₂ is a small ordered cell, which stands for a crystal whose mixed atoms are usually disordered. Its gap and band edges may differ from a random one's by a few tenths of an eV.", "Nothing tests how far the two crystals would react in time, or whether this interface could be grown. Other faces, endings or oxygen contents can give very different values."], "caution": "Some of these results are doubtful; see the notes after them.", "substrate": {"formula": "AlInP2", "space_group": "P-4m2", "lattice_lengths_A": [4.0, 4.0, 5.688], "face": "(001)", "cells_in_the_ending": 2, "outer_planes_before_relaxing": "In, P₂ at 1.5 Å, Al₂ at 2.8 Å", "on_the_relaxed_bare_face": "each element's outermost atom lies at a depth of 0.0 Å for In, 0.3 Å for P and 1.7 Å for Al", "hse06_gap_eV": 2.19, "r2scan_rvv10_gap_without_spin_orbit_coupling_eV": 1.84, "spin_orbit_coupling_included": true, "bare_ionisation_energy_eV": 5.24, "bare_electron_affinity_eV": 3.06}, "film": {"formula": "ErAs", "space_group": "Fm-3m", "lattice_lengths_A": [5.739, 5.739, 5.739], "face": "(100)", "cells_in_the_ending": 1, "outer_planes_before_relaxing": "ErAs, ErAs at 2.9 Å", "on_the_relaxed_bare_face": "each element's outermost atom lies at a depth of 0.0 Å for As and 0.2 Å for Er", "note": "The lattice lengths are the unstrained crystal's, and the bare levels the strained film's.", "bare_work_function_eV": 4.08}, "fit": "2 cells of ErAs(100) on 2 of AlInP₂(001), with [010] along [110], in 32.0 Å² and 52 atoms; the film is strained by −1.4% and −1.4% in the plane and +0.6% along its normal", "values": {"electron_barrier_eV": 1.53, "hole_barrier_eV": 0.66, "work_of_separation_J_per_m2": 1.3, "shortest_distance_across_A": 2.95, "interface_dipole_eV": -0.51}, "standard_errors": {}, "definitions": {"electron_barrier_eV": "The substrate's conduction edge less the Fermi level.", "hole_barrier_eV": "The Fermi level less the substrate's valence edge.", "work_of_separation_J_per_m2": "The energy to part the interface into two relaxed slabs, with the film still strained.", "shortest_distance_across_A": "The shortest distance between an atom of the substrate and one of the film.", "interface_dipole_eV": "How far joining raises the film's levels against the substrate's, from where a common vacuum level puts them."}, "search": ["the learned potential PET-MAD, with D3's dispersion, relaxed 32 placings, and has a work of separation of 1.29 J/m² for this one", "AlInP₂(001) is made neutral by a partly filled outer plane, and ends, before relaxing and in 2 cells of its face, in In, P₂ at 1.5 Å, Al₂ at 2.8 Å", "ErAs ends, before relaxing and in one cell of its face, in ErAs, ErAs at 2.9 Å", "AlInP₂'s indices are on its ordered cell's axes, and its (001) is the (100) face of its parent zincblende", "the potential has no spin, and was given Y in place of Er"], "other_endings": [], "bonding": "shortest distance across 2.95 Å (Er–P, the film's atom first); contacts within 1.17 times their covalent radii and 0.7 Å of both atoms' shortest: Er–P 6.3 per nm² at 2.95 Å, As–In 6.3 per nm² at 2.96 Å, Er–In 6.3 per nm² at 3.12 Å", "structure": {"cell_A": [[4.0, 4.0, 0.0], [-4.0, 4.0, 0.0], [0.0, 0.0, 48.0]], "symbols": "In P P Al Al P P In In P P Al Al P P In In P P Al Al P P In In P P Al Al P P In Er As Er As Er As Er As Er As Er As Er As Er As Er As Er As", "substrate_atoms": 32, "positions_from_the_learned_potential_A": [[-0.0, 0.01, 6.62], [-0.0, 5.65, 6.92], [-0.0, 2.36, 6.93], [2.0, 2.0, 8.29], [2.0, 6.0, 8.28], [2.02, 4.0, 9.61], [-2.02, 4.0, 9.6], [0.0, 0.0, 11.15], [0.0, 4.0, 11.15], [-0.0, 6.0, 12.7], [0.0, 2.0, 12.7], [2.0, 2.0, 13.99], [2.0, 6.0, 13.99], [2.0, 4.0, 15.29], [-2.0, 4.0, 15.29], [0.0, 0.0, 16.84], [0.0, 4.0, 16.84], [-0.0, 6.0, 18.39], [0.0, 2.0, 18.39], [2.0, 2.0, 19.68], [2.0, 6.0, 19.68], [2.0, 4.0, 20.98], [-2.0, 4.0, 20.98], [-0.0, 0.0, 22.55], [0.0, 4.0, 22.5], [-0.0, 5.97, 24.07], [-0.0, 2.03, 24.07], [2.0, 2.0, 25.38], [2.0, 6.0, 25.38], [2.33, 4.0, 26.7], [-2.34, 4.0, 26.7], [-0.0, 3.99, 27.35], [2.0, 4.01, 41.22], [0.0, 6.01, 41.38], [0.01, 6.01, 38.41], [2.0, 4.0, 38.38], [2.01, 4.0, 35.48], [0.01, 6.0, 35.48], [0.0, 5.97, 32.56], [2.03, 4.01, 32.57], [2.11, 4.0, 29.67], [0.0, 5.9, 29.63], [-2.0, 4.01, 41.22], [0.0, 2.01, 41.38], [0.01, 2.01, 38.41], [-2.0, 4.0, 38.38], [-1.99, 4.0, 35.48], [0.01, 2.0, 35.48], [0.0, 2.04, 32.56], [-2.03, 4.01, 32.57], [-2.11, 4.01, 29.67], [0.0, 2.11, 29.63]], "relaxed_positions_A": [[-0.0, 0.01, 6.62], [-0.0, 5.65, 6.92], [-0.0, 2.36, 6.93], [2.0, 2.0, 8.29], [2.0, 6.0, 8.28], [2.02, 4.0, 9.61], [-2.02, 4.0, 9.6], [0.0, 0.0, 11.15], [0.0, 4.0, 11.15], [0.0, 6.0, 12.7], [0.0, 2.0, 12.7], [2.0, 2.0, 13.99], [2.0, 6.0, 13.99], [2.0, 4.0, 15.29], [-2.0, 4.0, 15.29], [0.0, 0.0, 16.84], [0.0, 4.0, 16.84], [0.0, 6.0, 18.39], [0.0, 2.0, 18.39], [2.0, 2.0, 19.68], [2.0, 6.0, 19.68], [2.0, 4.0, 20.98], [-2.0, 4.0, 20.98], [-0.0, 0.0, 22.54], [0.0, 4.0, 22.51], [-0.0, 5.97, 24.08], [-0.0, 2.03, 24.08], [2.0, 2.0, 25.39], [2.0, 6.0, 25.39], [2.34, 4.0, 26.72], [-2.34, 4.0, 26.72], [-0.0, 4.0, 27.34], [2.0, 4.01, 41.13], [0.0, 6.01, 41.28], [0.0, 6.01, 38.31], [2.0, 4.0, 38.28], [2.0, 4.0, 35.38], [0.0, 6.0, 35.38], [0.0, 5.98, 32.51], [2.03, 4.0, 32.52], [2.1, 4.0, 29.66], [0.0, 5.92, 29.6], [-2.0, 4.01, 41.13], [0.0, 2.01, 41.28], [0.0, 2.01, 38.31], [-2.0, 4.0, 38.28], [-2.0, 4.0, 35.38], [0.0, 2.0, 35.38], [0.0, 2.03, 32.51], [-2.03, 4.0, 32.52], [-2.09, 4.0, 29.66], [0.0, 2.09, 29.6]], "largest_force_eV_per_A": 0.014}, "notes_on_the_results": {"known_limit": "Against measurements of liquid metals on crystals with a gap, this method's works of separation did worse than predicting no change. They are those of ideal, clean faces, and can be many times the measured ones, above all on diamond, SiC and nitrides. Where our DFT code holds a lanthanide's 4f shell in the core, it uses pslibrary's PAW files with an added f projector. That projector was set by agreement with VASP, so a repeat in VASP isn't wholly independent. ", "warnings": ["AlInP₂'s bare levels, and so the dipole, are those of its partly filled plane, and may be far from a real surface's. So may the line-up, where the crystals hardly bond.", "ErAs has few states at its Fermi level, which its faces, strain or doping can therefore move, and it's calculated without spin–orbit coupling."]}, "run_times": ["structure search with the learned potential PET-MAD and D3 (52 atoms): 100 s on 16 vCPUs (Intel Xeon).", "r²SCAN+rVV10 potentials and edges of a bulk crystal in our DFT code (4 atoms): 5 s on 16 vCPUs (AMD EPYC).", "HSE06 band edges of a bulk crystal in our DFT code (4 atoms): 7 s on 16 vCPUs (AMD EPYC).", "r²SCAN+rVV10 relaxation of a slab in our DFT code, 3 runs (20 to 52 atoms): 30 to 142 s each on 16 vCPUs (AMD EPYC, Intel Xeon).", "r²SCAN+rVV10 single point of a slab in our DFT code, 3 runs (20 to 52 atoms): 35 to 465 s each on 16 vCPUs (AMD EPYC, Intel Xeon)."]}